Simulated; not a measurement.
{"film": "amorphous Ga–Zn oxide (Ga:Zn = 1:2)", "defect": "one F in place of an O", "series": "F atoms in place of O in amorphous Ga–Zn oxide (Ga:Zn = 1:2), from site to site", "method": "Plane-wave PAW DFT in our DFT code, at the one k-point (¼, ¼, ¼) and at the film's own fixed lattice. r²SCAN found the structures, with the middle of a smooth cutoff at 330 eV in the searches and then at 540 eV. HSE06, DD-PBE0 and HISS are single points at those structures, at 510 eV. DD-PBE0 has 1/ε∞ = 0.302 of exact exchange, by the film's calculated ε∞, and HISS is a double range-separated hybrid. An even number of electrons was relaxed without spin, and then tested for a lower magnetic state in r²SCAN, but not in the hybrids. \"HSE06, relaxed\" is no single point, but has each structure converged again in HSE06. At each charge DFT relaxed starting structures about the site. Where a first round of those gave a form of the wanted sort, with an even number of electrons, a learned potential proposed more. The lowest form of that sort was taken, which needn't be the lowest in the cell. Where hops were searched, it then settled, step by step, into any lower minimum that it reaches with its charge kept, either over less than 0.2 eV or, if that minimum is no hop away, by a way no higher than its lowest hop. The film wasn't annealed about it. At +1 it's the ion F⁻ at the chosen O's site, or within 2.5 Å of it. At −1, r²SCAN searched for a form that traps two further electrons on metals, of which one lies within 4.2 Å of that site or of the ion. Where there is none, or the level (+1/−1) lies over the conduction edge, it's a shallow donor as far as this search shows, and any such trap is at most metastable. Its starts had the ion at or beside its site, so that form and level are for an ion that has had no time to diffuse away. Parting into a neutral vacancy and a distant ion is often lower, and is estimated apart, where both were calculated. That adds the vacancy's formation energy to that of the added ion that is its cell's lowest in r²SCAN, with no interaction or barrier. Charge 0 wasn't searched, since all three traps of one electron that we tested gave it to the band in a larger cell. A hop moves the defect by over 1.5 Å, or changes which anions are bonded to each other. It keeps its charge all the way, and in r²SCAN has a barrier back of at least 0.15 eV. Ways on which the charge leaves for a band weren't aimed at, and don't count. A move of under 2.5 Å counts only if the ion both loses a metal and gains one. Changing places with an O was hardly searched. A hop may only cross the void that it's in, and leaving that can take several times as much, so the lowest doesn't show how mobile it is. Its hops were aimed at places between the film's atoms. Most leave its own site vacant, though an O may move in. Those by way of a second vacancy, which may be far lower, weren't searched. A hop's barrier is r²SCAN's highest saddle over the start, with no zero-point energy or correction for images. Where it has several, those within 0.1 eV of that one were tested too, and some lower ones, as where its prefactor is large. Its rate adds the waiting time over any of them that lengthens the wait by a quarter or more in some method. An untested one may still be the slowest. A rate is along that one way, and counts no time in any minimum but the start. A hop's end may fall further. A single hop may be undone, so these aren't the activation energies of diffusion. Climbing-image nudged elastic bands (NEBs) ran towards the likeliest neighbouring minima. A saddle was sought at each hump, and any that converged was relaxed down both sides, until saddles, or NEBs with no hump, joined the two ends, or a few rounds had run. The lowest hops found are given, with each sort of end in turn. Rates are from harmonic transition-state theory with quantum modes and no thermal expansion, times Skodje and Truhlar's tunnelling factor for a parabolic barrier. A prefactor is one saddle's rate divided by exp(−barrier/kT), so it includes the zero-point energy, which the barrier leaves out. Every method's rate has r²SCAN's prefactor, in which any other mode within 15 cm⁻¹ of zero counts as 15. The modes are the whole cell's, at the lower cutoff. Structures and charges are r²SCAN's. A way that was still unjoined after a few rounds of NEBs was dropped, unless those put it under every joined hop, in which case more were run. In, Ga and Zn count as bonded to O, F or N within 2.65, 2.35 and 2.5 Å, and to Cl within 0.35 more. Two anions are bonded within 2.1 Å, or 2.3 with Cl. A metal's count of O leaves out an added O₂. Its bond to O is broken or made if it passes that length by 0.15 Å on both sides.", "film's_making": "The film is modelled by 7 cubic, periodic and stoichiometric cells of 156 atoms, with no surface and no hydrogen of their own. A learned potential cooled each from a melt, at 30 K/ps from 1,900 to 700 K, at no pressure. Most compositions were cooled more slowly, but those like this one then tend to crystallise. 1 more of this film's cells was dropped for beginning to crystallise. r²SCAN relaxed the cells to zero pressure, though a cube keeps a shear stress of about 1 GPa, and aged them: it put a vacancy (neutral, and +2) or a proton at each O, or a hydride beside each metal atom, relaxed, undid that and relaxed again, and kept any form that was over 0.04 eV lower with no O–O or metal–metal bond. A wider search can still find lower ones. A sputtered or ALD film isn't made so, and its structure may differ.", "known_errors": "At 14 sites of seven such defects in two compositions, r²SCAN's search was repeated with about twice the starts and paths. Two, of F and Cl in an O's place, found lower starts and hadn't ended. Of the others' 14 lowest barriers, eight stayed within 0.05 eV, and six fell, by 3 to 23%, so a lower hop is often missed. Converged again in cells four times as large, in r²SCAN at the lower cutoff, 13 barriers moved by 0.06 eV (root mean square; 4% of their mean), and one of them by about 20%. Another, which moves 26 atoms, didn't converge there. At the same structures, 94 r²SCAN barriers, none of them O₂'s, differed in VASP by 0.05 eV (root mean square; 4% of their mean), and the oxide ion's by 9%. Against the RPA at the same structures, 131 barriers of F, Cl, N₂ and the oxide ion differed by 8% in r²SCAN, 4% in HSE06, 5% in DD-PBE0 and 14% in HISS (root mean squares, over their mean of 1.3 eV). These defects' prefactors weren't tested, and nor was the harmonic approximation.", "lab_check": "We know of no measured barrier or rate that is surely this defect's, so these values are unchecked.", "cell": {"atoms": "Ga24 Zn48 O84", "side_Å": 12.56, "film's_density_g/cm³": 5.14}, "site": "cell 4, site 120 (Zn4), an O that was chosen at random, apart from its cell's others", "charges": [{"charge": "+1", "start": {"it_is": "a fluoride ion", "its_anions": [{"atom": "F", "its_metals_(and_how_many_O_each_has)": "Zn at 2.14 Å (4 O), Zn at 2.16 Å (3 O), Zn at 2.17 Å (4 O), Zn at 2.24 Å (3 O)", "Bader_charge_e": -0.81}]}, "search": "18 relaxations at neighbouring places, 14 NEBs and 14 saddles, some of which may be the same", "hops": [{"hop": "F moves to another place", "its_move_Å": 2.52, "its_metals": {"kept": "Zn", "lost": "Zn3", "gained": "Ga"}, "from_its_site_at_the_start_and_the_end_Å": [0.0, 2.5], "an_O_ends_within_1_Å_of_where_it_was": false, "saddles_on_the_way": 1, "film's_change": {"furthest_move": "F by 2.52 Å", "move_over_0.5_Å": "1 F, 7 Zn and 6 O", "bonds_broken": "1 Ga–O and 4 Zn–O", "bonds_made": "10 Zn–O"}, "saddle": {"its_unstable_mode_moves_most": "O", "its_anions": [{"atom": "F", "its_metals_(and_how_many_O_each_has)": "Ga at 1.91 Å (3 O), Zn at 2.08 Å (3 O), Zn at 2.48 Å (4 O)", "Bader_charge_e": -0.79}], "moving_O's_metals": "Ga at 1.87 Å (4 O), Zn at 1.93 Å (4 O), Zn at 2.47 Å (4 O)", "atoms_within_3.5_Å_of_the_moving_O_xyz": "O 0.00 0.00 0.00; Ga 1.50 0.34 -1.05; Zn -1.53 1.12 0.32; Zn -0.84 -1.20 -1.99; Ga 1.39 0.93 1.82; O 2.47 1.04 0.36; F -0.19 0.38 2.75; Zn -1.27 -1.30 2.17; O 1.00 1.48 -2.37; O -2.70 -0.27 1.32; O -0.22 -2.81 -1.30; O 2.56 -0.99 -1.89; O -1.65 2.38 1.95", "imaginary_wavenumber_cm⁻¹": 174}, "end": {"it_is": "a fluoride ion", "its_anions": [{"atom": "F", "its_metals_(and_how_many_O_each_has)": "Ga at 1.85 Å (3 O), Zn at 2.09 Å (3 O)", "Bader_charge_e": -0.79}]}, "end_over_the_start_eV": {"r²SCAN": 1.03, "HSE06": 1.06, "DD-PBE0": 1.06, "HISS": 1.05, "HSE06, relaxed": 1.06}, "barrier_eV": {"r²SCAN": 1.3, "HSE06": 1.38, "DD-PBE0": 1.42, "HISS": 1.48, "HSE06, relaxed": 1.38}, "barrier's_range_across_methods": {"eV": 0.18, "percent_of_their_mean": 13}, "zero-point_change_eV": -0.02, "rates": {"100 °C": {"prefactor_THz": 15.0, "log10_of_the_rate_per_second": {"r²SCAN": -4.4, "HSE06": -5.4, "DD-PBE0": -6.0, "HISS": -6.9, "HSE06, relaxed": -5.5}, "range_in_decades": 2.4}, "250 °C": {"prefactor_THz": 14.0, "log10_of_the_rate_per_second": {"r²SCAN": 0.6, "HSE06": -0.1, "DD-PBE0": -0.5, "HISS": -1.2, "HSE06, relaxed": -0.1}, "range_in_decades": 1.7}, "400 °C": {"prefactor_THz": 14.0, "log10_of_the_rate_per_second": {"r²SCAN": 3.4, "HSE06": 2.8, "DD-PBE0": 2.5, "HISS": 2.0, "HSE06, relaxed": 2.8}, "range_in_decades": 1.4}}, "notes": ["Much of the cell rearranges on the way, so its barrier and prefactor may depend strongly on the cell's size."]}], "barriers_of_the_other_hops_that_were_found,_in_r²SCAN_at_the_lower_cutoff_eV": [1.67, 2.25, 2.29, 2.46, 2.46]}], "note_on_the_runs": "A run of rough relaxations has up to four, with the time of all and the steps of the longest.", "run_times": ["rough r²SCAN relaxations of a search, in our DFT code, 5 runs (156 atoms): 293 to 1,017 s each on 4 vCPUs (AMD EPYC, Intel Xeon).", "rough r²SCAN bands, with their saddles and descents, in our DFT code, 14 runs (156 atoms): 263 to 5,276 s each on 4 vCPUs (AMD EPYC, Intel Xeon).", "r²SCAN saddle search and single point, in our DFT code (156 atoms): 173 s on 8 vCPUs (AMD EPYC).", "single points in HSE06, DD-PBE0, HISS, with the search for lower states, in our DFT code, 2 runs (156 atoms): 44 to 53 s each on one H100.", "HSE06 saddle search and single point, in our DFT code (156 atoms): 21 s on one H100.", "r²SCAN relaxation and single point, in our DFT code (156 atoms): 142 s on 8 vCPUs (AMD EPYC).", "HSE06 relaxation and single point, in our DFT code (156 atoms): 43 s on one H100.", "the whole cell's rough r²SCAN force constants, by finite differences, in our DFT code, 2 runs (156 atoms): 180 to 186 s each on one H100."]}